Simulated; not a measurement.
{"formula": "Rb2Al2P2S9", "space_group": "Pmn2_1", "property": "Bader charges", "method": {"name": "r²SCAN+rVV10, with Bader's analysis of the density", "program": "our DFT code", "known_error": "In our tests on over 100 crystals, our DFT code's and VASP's mean charges of an element differed by 0.01 e in the median, and by about 0.3 e at most, in perchlorates, where our DFT code's match a calculation with all the electrons."}, "notes": ["Sites are numbered by element in the order of the structure's list, and are given only where an element's atoms differ by 0.05 e or more.", "A Bader charge is not an oxidation state: in a salt it's usually smaller, and in an alloy it also counts how the atoms share the space.", "Our own script averages the atoms' charges, and gives any maximum of the density on a bond between two like atoms of a non-metal or metalloid to those atoms.", "The remaining notes are on the crystal's structure and ground state.", "The gap in r²SCAN+rVV10 is typically 20 to 30% too narrow, by our tests."], "values": {"mean_charges_e": {"Rb": 0.86, "Al": 2.34, "P": 1.63, "S": -1.07}, "charges_of_unlike_sites_e": {"S1": -0.61, "S2": -0.93, "S3": -1.54, "S4": -1.51, "S5": -0.97, "S6": -1.03, "S7": -1.02}, "mean_basin_volumes_Å3": {"Rb": 28.8, "Al": 5.1, "P": 10.3, "S": 33.6}}, "structure": {"cell": {"a": 7.064, "b": 11.868, "c": 9.6}, "sites": [["Rb", "2a", 0, 0.0974, 0], ["Rb", "2a", 0, 0.6132, 0.3447], ["Al", "4b", 0.2421, 0.2969, 0.304], ["P", "2a", 0, 0.0574, 0.4242], ["P", "2a", 0, 0.3119, 0.6205], ["S", "2a", 0, 0.1325, 0.6251], ["S", "2a", 0, 0.3463, 0.821], ["S", "2a", 0, 0.3575, 0.1794], ["S", "2a", 0, 0.6504, 0.6947], ["S", "2a", 0, 0.8956, 0.4671], ["S", "4b", 0.2421, 0.1033, 0.3186], ["S", "4b", 0.2422, 0.3705, 0.525]], "relaxed_in": "r²SCAN+rVV10", "starting_structure": "a guess, made by putting other elements into another crystal's structure, and relaxing or resizing it with learned potentials"}, "ground_state": {"method": "r²SCAN+rVV10", "program": "our DFT code", "energy_above_hull_meV_per_atom": 0, "magnetic_order": "none"}, "notes_on_the_results": {"notes": ["The basins leave out 3% of the cell, where the density is under 0.001 electrons per bohr³."]}, "run_times": {"this_property": ["Our DFT code, r²SCAN+rVV10 single point with Bader charges (30 atoms, 48 k-points): 41 s on 16 vCPUs (Intel Xeon)."]}}